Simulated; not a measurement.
{"film": "amorphous In–Ga–Zn oxide (In:Ga:Zn = 4:1:1)", "defect": "one added F", "series": "Added F atoms in amorphous In–Ga–Zn oxide (In:Ga:Zn = 4:1:1), from site to site", "method": "Plane-wave PAW DFT in our DFT code, at the one k-point (¼, ¼, ¼) and at the film's own fixed lattice. r²SCAN found the structures, with the middle of a smooth cutoff at 330 eV in the searches and then at 540 eV. HSE06, DD-PBE0 and HISS are single points at those structures, at 510 eV. DD-PBE0 has 1/ε∞ = 0.257 of exact exchange, by the film's calculated ε∞, and HISS is a double range-separated hybrid. An even number of electrons was relaxed without spin, and then tested for a lower magnetic state in r²SCAN, but not in the hybrids. \"HSE06, relaxed\" is no single point, but has each structure converged again in HSE06. At each charge DFT relaxed starting structures about the site. Where a first round of those gave a form of the wanted sort, with an even number of electrons, a learned potential proposed more. The lowest form of that sort was taken, which needn't be the lowest in the cell. Where hops were searched, it then settled, step by step, into any lower minimum that it reaches with its charge kept, either over less than 0.2 eV or, if that minimum is no hop away, by a way no higher than its lowest hop. The film wasn't annealed about it. Only the ion F⁻ was searched, between the film's atoms or in the place of an O that it pushes out. The first starts lay within about 3.5 Å of the chosen O, and were followed wherever they relaxed to. A hop moves the defect by over 1.5 Å, or changes which anions are bonded to each other. It keeps its charge all the way, and in r²SCAN has a barrier back of at least 0.15 eV. Ways on which the charge leaves for a band weren't aimed at, and don't count. A move of under 2.5 Å counts only if the ion both loses a metal and gains one. Changing places with an O was hardly searched. A hop may only cross the void that it's in, and leaving that can take several times as much, so the lowest doesn't show how mobile it is. A hop's barrier is r²SCAN's highest saddle over the start, with no zero-point energy or correction for images. Where it has several, those within 0.1 eV of that one were tested too, and some lower ones, as where its prefactor is large. Its rate adds the waiting time over any of them that lengthens the wait by a quarter or more in some method. An untested one may still be the slowest. A rate is along that one way, and counts no time in any minimum but the start. A hop's end may fall further. A single hop may be undone, so these aren't the activation energies of diffusion. Climbing-image nudged elastic bands (NEBs) ran towards the likeliest neighbouring minima. A saddle was sought at each hump, and any that converged was relaxed down both sides, until saddles, or NEBs with no hump, joined the two ends, or a few rounds had run. The lowest hops found are given, with each sort of end in turn. Rates are from harmonic transition-state theory with quantum modes and no thermal expansion, times Skodje and Truhlar's tunnelling factor for a parabolic barrier. A prefactor is one saddle's rate divided by exp(−barrier/kT), so it includes the zero-point energy, which the barrier leaves out. Every method's rate has r²SCAN's prefactor, in which any other mode within 15 cm⁻¹ of zero counts as 15. The modes are the whole cell's, at the lower cutoff. Structures and charges are r²SCAN's. A way that was still unjoined after a few rounds of NEBs was dropped, unless those put it under every joined hop, in which case more were run. In, Ga and Zn count as bonded to O, F or N within 2.65, 2.35 and 2.5 Å, and to Cl within 0.35 more. Two anions are bonded within 2.1 Å, or 2.3 with Cl. A metal's count of O leaves out an added O₂. Its bond to O is broken or made if it passes that length by 0.15 Å on both sides.", "film's_making": "The film is modelled by 7 cubic, periodic and stoichiometric cells of 174 atoms, with no surface and no hydrogen of their own. A learned potential cooled each from a melt, at 10 K/ps from 1,900 to 700 K, at no pressure. 1 more of this film's cells was dropped for beginning to crystallise. r²SCAN relaxed the cells to zero pressure, though a cube keeps a shear stress of about 1 GPa, and aged them: it put a vacancy (neutral, and +2) or a proton at each O, or a hydride beside each metal atom, relaxed, undid that and relaxed again, and kept any form that was over 0.04 eV lower with no O–O or metal–metal bond. A wider search can still find lower ones. A sputtered or ALD film isn't made so, and its structure may differ.", "known_errors": "At 14 sites of seven such defects in two compositions, r²SCAN's search was repeated with about twice the starts and paths. Two, of F and Cl in an O's place, found lower starts and hadn't ended. Of the others' 14 lowest barriers, eight stayed within 0.05 eV, and six fell, by 3 to 23%, so a lower hop is often missed. Converged again in cells four times as large, in r²SCAN at the lower cutoff, 13 barriers moved by 0.06 eV (root mean square; 4% of their mean), and one of them by about 20%. Another, which moves 26 atoms, didn't converge there. At the same structures, 94 r²SCAN barriers, none of them O₂'s, differed in VASP by 0.05 eV (root mean square; 4% of their mean), and the oxide ion's by 9%. Against the RPA at the same structures, 131 barriers of F, Cl, N₂ and the oxide ion differed by 8% in r²SCAN, 4% in HSE06, 5% in DD-PBE0 and 14% in HISS (root mean squares, over their mean of 1.3 eV). These defects' prefactors weren't tested, and nor was the harmonic approximation.", "lab_check": "We know of no measured barrier or rate that is surely this defect's, so these values are unchecked.", "cell": {"atoms": "In48 Ga12 Zn12 O102", "side_Å": 13.23, "film's_density_g/cm³": 6.37}, "site": "cell 2, site 171, an O that was chosen at random, apart from its cell's others", "charges": [{"charge": "−1", "start": {"it_is": "a fluoride ion", "its_anions": [{"atom": "F", "its_metals_(and_how_many_O_each_has)": "In at 2.20 Å (5 O), In at 2.26 Å (5 O)", "Bader_charge_e": -0.81}]}, "search": "42 relaxations at neighbouring places, 47 NEBs and 56 saddles, some of which may be the same", "hops": [{"hop": "F moves to another place", "found_by": "the search from cell 2, site 136, which reached this same start", "its_move_Å": 1.57, "its_metals": {"kept": "In", "lost": "In", "gained": "In2"}, "saddles_on_the_way": 2, "at_the_highest": "a rearrangement on the way", "film's_change": {"furthest_move": "O by 1.84 Å", "move_over_0.5_Å": "7 O, 1 F, 1 In and 1 Zn", "bonds_broken": "6 In–O", "bonds_made": "6 In–O, 1 Ga–O and 2 Zn–O"}, "saddle": {"its_unstable_mode_moves_most": "O", "its_anions": [{"atom": "F", "its_metals_(and_how_many_O_each_has)": "In at 2.20 Å (4 O), In at 2.23 Å (5 O)", "Bader_charge_e": -0.81}], "moving_O's_metals": "In at 2.09 Å (5 O), In at 2.13 Å (6 O), In at 2.13 Å (5 O)", "atoms_within_3.5_Å_of_the_moving_O_xyz": "O 0.00 0.00 0.00; In 0.86 -0.12 1.90; In -0.82 -0.81 -1.79; In -1.36 1.61 0.29; F 1.77 2.00 0.08; O -1.76 1.09 -1.74; O -0.65 1.62 2.28; O -2.53 -1.52 -0.44; O 2.41 -1.44 1.08; O 0.47 -2.51 -1.66; In 1.93 1.27 -1.99; O 0.50 0.32 -3.26", "imaginary_wavenumber_cm⁻¹": 58}, "end": {"it_is": "a fluoride ion", "its_anions": [{"atom": "F", "its_metals_(and_how_many_O_each_has)": "In at 2.29 Å (5 O), In at 2.34 Å (5 O), In at 2.54 Å (5 O)", "Bader_charge_e": -0.83}]}, "end_over_the_start_eV": {"r²SCAN": 0.22, "HSE06": 0.3, "DD-PBE0": 0.31, "HISS": 0.48, "HSE06, relaxed": 0.26}, "barrier_eV": {"r²SCAN": 0.43, "HSE06, relaxed": 0.44}, "barrier's_range_across_methods": {"eV": 0.07, "percent_of_their_mean": 15}, "zero-point_change_eV": -0.02, "other_saddles_that_slow_it": [{"over_r²SCAN's_highest_eV": {"r²SCAN": -0.01, "HSE06": 0.09, "DD-PBE0": 0.09, "HISS": 0.24}, "imaginary_wavenumber_cm⁻¹": 61, "zero-point_change_eV": -0.06, "prefactor_THz": {"100 °C": 85.0, "250 °C": 67.0, "400 °C": 61.0}}], "rates": {"100 °C": {"prefactor_THz": 4.3, "log10_of_the_rate_per_second": {"r²SCAN": 6.8, "HSE06": 6.4, "DD-PBE0": 6.3, "HISS": 4.0, "HSE06, relaxed": 6.4}, "range_in_decades": 2.9}, "250 °C": {"prefactor_THz": 4.1, "log10_of_the_rate_per_second": {"r²SCAN": 8.4, "HSE06": 8.2, "DD-PBE0": 8.1, "HISS": 6.7, "HSE06, relaxed": 8.2}, "range_in_decades": 1.8}, "400 °C": {"prefactor_THz": 4.0, "log10_of_the_rate_per_second": {"r²SCAN": 9.4, "HSE06": 9.2, "DD-PBE0": 9.1, "HISS": 8.2, "HSE06, relaxed": 9.2}, "range_in_decades": 1.2}}, "notes": ["Its rates count the other saddle given too, while the barrier and the prefactor beside them are those of r²SCAN's highest alone. A height over it is from single points at both saddles, as the search left them, with spin tested only at a narrow gap. Relaxed HSE06 takes HSE06's."]}, {"hop": "F moves to another place", "its_move_Å": 2.74, "its_metals": {"kept": "In", "lost": "In", "gained": "In"}, "saddles_on_the_way": 3, "film's_change": {"furthest_move": "F by 2.74 Å", "move_over_0.5_Å": "1 F, 6 O, 1 Zn and 1 In", "bonds_broken": "5 In–O", "bonds_made": "4 In–O, 1 Ga–O and 2 Zn–O"}, "saddle": {"its_unstable_mode_moves_most": "F", "its_anions": [{"atom": "F", "its_metals_(and_how_many_O_each_has)": "Zn at 2.04 Å (4 O), In at 2.08 Å (5 O)", "Bader_charge_e": -0.79}], "atoms_within_3.5_Å_of_the_moving_F_xyz": "F 0.00 0.00 0.00; Zn -1.08 -0.69 1.58; In 1.56 -1.38 -0.13; O -0.03 1.48 -2.04; O 0.13 0.37 2.66; O 0.34 -2.32 1.32; Ga -0.47 2.80 -0.90; O 1.29 -1.14 -2.45; In 1.39 1.83 2.04; O -2.65 0.62 1.46; O 3.01 -0.07 -0.96; O 0.33 3.12 0.70; In 1.84 0.96 -2.64; In -1.76 0.77 -2.82; O -2.56 -2.03 0.99; O -2.27 2.52 -0.72", "imaginary_wavenumber_cm⁻¹": 76}, "end": {"it_is": "a fluoride ion", "its_anions": [{"atom": "F", "its_metals_(and_how_many_O_each_has)": "In at 2.07 Å (5 O), In at 2.10 Å (5 O)", "Bader_charge_e": -0.8}]}, "end_over_the_start_eV": {"r²SCAN": 0.24, "HSE06": 0.1, "DD-PBE0": 0.1, "HISS": 0.02, "HSE06, relaxed": 0.09}, "barrier_eV": {"r²SCAN": 0.54, "HSE06": 0.37, "DD-PBE0": 0.37, "HISS": 0.27, "HSE06, relaxed": 0.36}, "barrier's_range_across_methods": {"eV": 0.27, "percent_of_their_mean": 71}, "zero-point_change_eV": 0.01, "other_saddles_that_slow_it": [{"over_r²SCAN's_highest_eV": {"r²SCAN": -0.22, "HSE06": -0.1, "DD-PBE0": -0.09, "HISS": 0.0}, "imaginary_wavenumber_cm⁻¹": 41, "zero-point_change_eV": -0.03, "prefactor_THz": {"100 °C": 71.0, "250 °C": 71.0, "400 °C": 71.0}}, {"over_r²SCAN's_highest_eV": {"r²SCAN": -0.34, "HSE06": -0.19, "DD-PBE0": -0.18, "HISS": -0.08}, "imaginary_wavenumber_cm⁻¹": 79, "zero-point_change_eV": -0.02, "prefactor_THz": {"100 °C": 18.0, "250 °C": 18.0, "400 °C": 18.0}}], "rates": {"100 °C": {"prefactor_THz": 17.0, "log10_of_the_rate_per_second": {"r²SCAN": 6.0, "HSE06": 8.3, "DD-PBE0": 8.3, "HISS": 9.5, "HSE06, relaxed": 8.4}, "range_in_decades": 3.5}, "250 °C": {"prefactor_THz": 20.0, "log10_of_the_rate_per_second": {"r²SCAN": 8.1, "HSE06": 9.7, "DD-PBE0": 9.8, "HISS": 10.5, "HSE06, relaxed": 9.8}, "range_in_decades": 2.4}, "400 °C": {"prefactor_THz": 21.0, "log10_of_the_rate_per_second": {"r²SCAN": 9.3, "HSE06": 10.5, "DD-PBE0": 10.6, "HISS": 11.1, "HSE06, relaxed": 10.6}, "range_in_decades": 1.8}}, "notes": ["Its rates count the other saddles given too, while the barrier and the prefactor beside them are those of r²SCAN's highest alone. A height over it is from single points at both saddles, as the search left them, with spin tested only at a narrow gap. Relaxed HSE06 takes HSE06's."]}, {"hop": "F moves to another place", "its_move_Å": 1.56, "its_metals": {"kept": "In", "lost": "In", "gained": "In2"}, "saddles_on_the_way": 1, "film's_change": {"furthest_move": "O by 1.84 Å", "move_over_0.5_Å": "7 O, 1 F, 1 Zn and 1 In", "bonds_broken": "6 In–O", "bonds_made": "6 In–O, 1 Ga–O and 2 Zn–O"}, "saddle": {"its_unstable_mode_moves_most": "O", "its_anions": [{"atom": "F", "its_metals_(and_how_many_O_each_has)": "In at 2.30 Å (4 O), In at 2.36 Å (5 O), In at 2.41 Å (5 O)", "Bader_charge_e": -0.82}], "moving_O's_metals": "Ga at 1.88 Å (4 O), In at 2.06 Å (5 O), In at 2.18 Å (5 O)", "atoms_within_3.5_Å_of_the_moving_O_xyz": "O 0.00 0.00 0.00; Ga -1.18 0.97 1.09; In -1.10 -1.69 -0.40; In 1.51 0.86 -1.32; O 2.09 1.52 0.58; O -2.62 0.03 0.41; O -1.11 2.75 0.83; O 0.50 2.73 -1.37; O -0.93 0.63 2.90; In 0.66 -0.80 2.98; O 2.80 -0.82 -1.31; O -0.75 -2.25 2.18; O 0.31 -3.22 -0.30; O -0.90 -1.85 -2.54"}, "end": {"it_is": "a fluoride ion", "its_anions": [{"atom": "F", "its_metals_(and_how_many_O_each_has)": "In at 2.29 Å (5 O), In at 2.35 Å (5 O), In at 2.54 Å (5 O)", "Bader_charge_e": -0.83}]}, "end_over_the_start_eV": {"r²SCAN": 0.22, "HSE06": 0.3, "DD-PBE0": 0.31, "HISS": 0.47, "HSE06, relaxed": 0.26}, "barrier_eV": {"r²SCAN": 0.69, "HSE06": 0.61, "DD-PBE0": 0.61, "HISS": 0.6, "HSE06, relaxed": 0.6}, "barrier's_range_across_methods": {"eV": 0.09, "percent_of_their_mean": 15}, "notes": ["It has no rates, as the start or the saddle has another imaginary mode, or the saddle none."]}], "barriers_of_the_other_hops_that_were_found,_in_r²SCAN_at_the_lower_cutoff_eV": [1.16, 1.71, 1.87, 2.04], "notes": ["While its hops were searched, it settled 0.19 eV under the first search's lowest form, in r²SCAN, and they start from there."]}], "note_on_the_runs": "A run of rough relaxations has up to four, with the time of all and the steps of the longest.", "run_times": ["rough r²SCAN relaxations of a search, in our DFT code, 18 runs (175 atoms): 159 to 1,354 s each on 4 vCPUs (AMD EPYC, AMD EPYC 9755, Intel Xeon).", "rough r²SCAN bands, with their saddles and descents, in our DFT code, 75 runs (175 atoms): 143 to 12,972 s each on 4 vCPUs (AMD EPYC, AMD EPYC 9755, Intel Xeon).", "r²SCAN saddle search and single point, in our DFT code, 4 runs (175 atoms): 293 to 705 s each on 8 vCPUs (AMD EPYC, AMD EPYC 9755, Intel Xeon).", "single points in HSE06, DD-PBE0, HISS, with the search for lower states, in our DFT code, 8 runs (175 atoms): 41 to 52 s each on one H100.", "HSE06 saddle search and single point, in our DFT code, 4 runs (175 atoms): 31 to 42 s each on one H100.", "r²SCAN relaxation and single point, in our DFT code, 4 runs (175 atoms): 234 to 290 s each on 8 vCPUs (AMD EPYC).", "HSE06 relaxation and single point, in our DFT code, 4 runs (175 atoms): 23 to 26 s each on one H100.", "the whole cell's rough r²SCAN force constants, by finite differences, in our DFT code, 11 runs (175 atoms): 219 to 272 s each on one H100.", "single points in r²SCAN, HSE06, DD-PBE0, HISS, with the search for lower states, in our DFT code, 8 runs (175 atoms): 43 to 64 s each on one H100."]}